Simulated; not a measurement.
{"formula": "MgCdSnO4", "space_group": "Imma", "property": "Bader charges", "method": {"name": "r²SCAN, with Bader's analysis of the density", "program": "our DFT code", "known_error": "In our tests on over 100 crystals, our DFT code's and VASP's mean charges of an element differed by 0.01 e in the median, and by about 0.3 e at most, in perchlorates, where our DFT code's match a calculation with all the electrons."}, "notes": ["Sites are numbered by element in the order of the structure's list, and are given only where an element's atoms differ by 0.05 e or more.", "A Bader charge is not an oxidation state: in a salt it's usually smaller, and in an alloy it also counts how the atoms share the space.", "Our own script averages the atoms' charges, and gives any maximum of the density on a bond between two like atoms of a non-metal or metalloid to those atoms.", "The values leave out spin–orbit coupling.", "The remaining notes are on the crystal's structure and ground state.", "The gap of an oxide of Zn, Cd, In or tetravalent Sn in r²SCAN is often half the real one."], "structure": {"cell": {"a": 6.232, "b": 6.388, "c": 8.918}, "sites": [["Mg", "4c", 0.25, 0.25, 0.25], ["Cd", "4e", 0, 0.25, 0.6409], ["Sn", "4a", 0, 0, 0], ["O", "8h", 0, 0.0324, 0.227], ["O", "8i", 0.2204, 0.25, 0.0088]], "relaxed_in": "r²SCAN", "starting_structure": "a guess, made by putting other elements into another crystal's structure, and relaxing or resizing it with learned potentials"}, "values": {"mean_charges_e": {"Mg": 1.76, "Cd": 1.27, "Sn": 2.51, "O": -1.39}, "charges_of_unlike_sites_e": {"O1": -1.41, "O2": -1.36}, "mean_basin_volumes_Å3": {"Mg": 4.8, "Cd": 17.0, "Sn": 10.2, "O": 14.2}}, "ground_state": {"method": "r²SCAN", "program": "our DFT code", "energy_above_hull_meV_per_atom": 0, "magnetic_order": "none"}, "run_times": {"this_property": ["Our DFT code, r²SCAN single point with Bader charges (14 atoms, 6×6×6 k-mesh): 39 s on 4 vCPUs (Intel Xeon)."]}}